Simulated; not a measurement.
{"subject": "Segregation of Sb to the (10-12)[1-210] symmetric tilt boundary of Ru (hcp)", "series": ["Guests at the (10-12)[1-210] symmetric tilt boundary of Ru (hcp), in which the guest changes", "Sb at the grain boundaries of Ru (hcp), in which the boundary changes", "Sb at the (10-12)[1-210] symmetric tilt boundary of hcp metals, in which the host changes"], "method": "Plane-wave PAW r²SCAN, at a cutoff of 450 eV, with no spin–orbit coupling, zero-point energy or entropy. The periodic cell has 128 sites and one guest for every 0.69 nm² of the boundary, 8.3 Å from its images. Its size is fixed, and its second boundary, whose atoms are held, is 12.7 Å away. The learned potential PET-MAD proposed forms at the boundary from 21 starts. r²SCAN relaxed 6 of those forms, mostly the likeliest to be lowest. The perfect crystal, in a cell of 96 sites, was searched likewise. The starts had the guest both on sites and in holes, and an atom that it replaces goes to the perfect crystal. A guest beside a vacancy wasn't tried, and a large one may lie lower there. Relaxations ran to 0.015 eV/Å, looser than the program's default, on 6 k-points with a Gaussian smearing of 0.25 eV. Each energy is a single point on 36 k-points, at a smearing of 0.15 eV, with a search for lower electronic states, extrapolated to no smearing. In those the program solves a few k-points and interpolates to the rest, which isn't its default, and the search's trials take a coarser mesh. The other cells' meshes are about as dense. The other methods are such single points on r²SCAN's lowest structures, scaled to their own volume of Ru: PBEsol (360 eV, lengths × 0.9954) and RPBE (360 eV, lengths × 1.0116). Neighbours are an element's atoms up to 1.25 times as far as its nearest. A segregation energy is a form's energy less that of the guest's lowest form in the perfect crystal, so a negative one means that the boundary binds it. Whether the guest would dissolve or precipitate isn't tested.", "known_errors": "In our tests on 14 cases in metals, twice the area moved the lowest segregation energy by 0.04 eV on average (6% of the mean size, and at most 0.20 eV), and the change in the work of separation by 0.05 eV on average (5% of the mean size, and at most 0.39 eV). Harder searches on other potentials found a form over 0.05 eV lower, in the bulk or at the boundary, in none of 40 random cases, and on the faces in 1 of 40.", "lab_check": "This sort missed its lab check, of segregation energies in metals. Differences between guests' enthalpies in one metal were off by 0.43 eV, or 139% of their measured size. The median of three of our higher-energy boundaries stood for a polycrystal. Ours is the lowest site's energy at 0 K, while a measurement is made hot, and averages over many sites.", "clean_boundary": {"method": "r²SCAN", "crystal": "hcp", "disorientation_deg": 84.59, "energy_J_m2": 0.97, "excess_volume_A": 0.09, "work_of_separation_J_m2": 5.69, "roomiest_hole_radius_A": 1.89, "roomiest_hole_radius_in_the_bulk_A": 1.89, "repeat_in_coincidence_cells": 1, "found_by": "A search of 2,447 trials on interatomic potentials, ranked by the learned PET-MAD, varied the grains' slide, the boundary's number of atoms and its repeat, at the crystal's composition. r²SCAN relaxed the lowest candidates, and this is the lowest of those that ended soundly, or the simplest that ties with it."}, "in_the_perfect_crystal": [{"form": "in place of Ru", "r²SCAN": {"site_without_the_guest": {"neighbours": "12 Ru at a mean 2.67 Å", "Voronoi_volume_A3": 13.5}, "guest_to_neighbours_A": {"Ru": [2.71, 2.71, 2.71, 2.71, 2.71, 2.71, 2.76, 2.76, 2.76, 2.76, 2.76, 2.77]}, "guest_Voronoi_volume_A3": 14.5, "largest_move_of_the_host_A": 0.07, "guest_Bader_charge_e": 0.44}}], "at_the_boundary": [{"form": "in place of Ru, on the plane (the roomiest site)", "such_places_per_nm2": 5.84, "r²SCAN": {"site_without_the_guest": {"neighbours": "13 Ru at a mean 2.79 Å", "Voronoi_volume_A3": 14.8}, "guest_to_neighbours_A": {"Ru": [2.63, 2.72, 2.72, 2.76, 2.77, 2.77, 2.77, 3.0, 3.0, 3.0, 3.0, 3.0, 3.0]}, "guest_Voronoi_volume_A3": 15.9, "largest_move_of_the_host_A": 0.13, "guest_Bader_charge_e": 0.39, "segregation_energy_eV": -0.37}}, {"form": "in place of Ru, on the plane (the tightest site)", "such_places_per_nm2": 5.84, "r²SCAN": {"site_without_the_guest": {"neighbours": "11 Ru at a mean 2.61 Å", "Voronoi_volume_A3": 12.9}, "guest_to_neighbours_A": {"Ru": [2.6, 2.6, 2.6, 2.6, 2.67, 2.67, 2.67, 2.67, 2.71, 2.8, 2.8]}, "guest_Voronoi_volume_A3": 13.9, "largest_move_of_the_host_A": 0.1, "guest_Bader_charge_e": 0.45, "segregation_energy_eV": -0.27}}, {"form": "in place of Ru, 2.9 Å from the plane", "such_places_per_nm2": 11.68, "r²SCAN": {"site_without_the_guest": {"neighbours": "12 Ru at a mean 2.68 Å", "Voronoi_volume_A3": 13.6}, "guest_to_neighbours_A": {"Ru": [2.65, 2.65, 2.7, 2.7, 2.7, 2.71, 2.71, 2.77, 2.77, 2.81, 2.81, 3.1]}, "guest_Voronoi_volume_A3": 14.7, "largest_move_of_the_host_A": 0.18, "guest_Bader_charge_e": 0.42, "segregation_energy_eV": -0.25}}, {"form": "in place of Ru, 1.3 Å from the plane", "such_places_per_nm2": 11.68, "r²SCAN": {"site_without_the_guest": {"neighbours": "12 Ru at a mean 2.68 Å", "Voronoi_volume_A3": 13.6}, "guest_to_neighbours_A": {"Ru": [2.67, 2.67, 2.72, 2.72, 2.73, 2.76, 2.76, 2.76, 2.77, 2.8, 2.8, 2.96]}, "guest_Voronoi_volume_A3": 14.8, "largest_move_of_the_host_A": 0.17, "guest_Bader_charge_e": 0.4, "segregation_energy_eV": -0.2}}, {"form": "in place of Ru, 1.9 Å from the plane", "such_places_per_nm2": 11.68, "r²SCAN": {"site_without_the_guest": {"neighbours": "12 Ru at a mean 2.69 Å", "Voronoi_volume_A3": 13.6}, "guest_to_neighbours_A": {"Ru": [2.6, 2.6, 2.64, 2.64, 2.66, 2.75, 2.75, 2.76, 2.76, 2.95, 3.03, 3.03]}, "guest_Voronoi_volume_A3": 14.7, "largest_move_of_the_host_A": 0.14, "guest_Bader_charge_e": 0.42, "segregation_energy_eV": -0.15}}, {"form": "in place of Ru, 3.4 Å from the plane", "such_places_per_nm2": 11.68, "r²SCAN": {"site_without_the_guest": {"neighbours": "12 Ru at a mean 2.68 Å", "Voronoi_volume_A3": 13.6}, "guest_to_neighbours_A": {"Ru": [2.69, 2.73, 2.74, 2.74, 2.74, 2.74, 2.75, 2.75, 2.78, 2.78, 2.79, 2.79]}, "guest_Voronoi_volume_A3": 14.7, "largest_move_of_the_host_A": 0.11, "guest_Bader_charge_e": 0.43, "segregation_energy_eV": -0.09}}], "lowest_form": {"segregation_energy_eV": {"r²SCAN": -0.37, "PBEsol": -0.42, "RPBE": -0.38}, "agreement": "The methods agree on the sign. In r²SCAN, PBEsol and RPBE the boundary binds the guest. They span 0.05 eV, or 12% of the largest."}, "cohesion": {"method": "The cell is parted at the weakest cut that was found for the clean boundary (others may be as weak) by 13 Å of vacuum, with a dipole correction, and relaxed. The change in the work of separation is the guest's energy on the faces less that in its lowest form at the boundary (Rice and Wang's measure), so a positive one strengthens it and a negative one embrittles it. This is ideal brittle parting, with no plasticity, and it matters only as far as the guest gathers there. r²SCAN relaxed 3 of the potential's forms on the faces.", "lab_check": "This sort passed its lab check, of the sign of a guest's effect on cohesion in metals. Most of those measurements are loose, and the size of the change is unchecked.", "with_the_guest_in_its_lowest_form_on_or_just_under_either_face": {"form": "added, 0.7 Å beyond the outermost plane of a face", "r²SCAN": {"guest_to_neighbours_A": {"Ru": [2.73, 2.73, 2.76, 2.76, 2.77]}, "largest_move_of_the_host_A": 0.08, "guest_Bader_charge_e": 0.12, "change_in_work_function_eV": -0.06, "segregation_energy_eV": -3.56}, "change_in_work_of_separation_eV_per_guest": {"r²SCAN": -3.18, "PBEsol": -3.12, "RPBE": -2.91}, "at_this_coverage": {"r²SCAN": {"J_m2": -0.74, "percent_of_the_clean_work": -13.1}}, "agreement": "The methods agree on the sign. In r²SCAN, PBEsol and RPBE it lowers the work of separation of the boundary. They span 0.27 eV, or 8% of the largest."}, "with_the_guest_left_where_that_cut_finds_it": {"form": "in the outermost plane of a face, with one Ru site left empty 1.5 Å away", "r²SCAN": {"site_without_the_guest": {"neighbours": "10 Ru at a mean 2.66 Å", "Voronoi_volume_A3": 17.3}, "guest_off_that_site_A": 1.52, "guest_to_neighbours_A": {"Ru": [2.5, 2.62, 2.62, 3.06, 3.07]}, "largest_move_of_the_host_A": 0.17, "guest_Bader_charge_e": 0.24, "change_in_work_function_eV": 0.02, "segregation_energy_eV": -1.48}, "change_in_work_of_separation_eV_per_guest": {"r²SCAN": -1.11, "PBEsol": -1.0, "RPBE": -0.98}, "at_this_coverage": {"r²SCAN": {"J_m2": -0.26, "percent_of_the_clean_work": -4.6}}, "agreement": "The methods agree on the sign. In r²SCAN, PBEsol and RPBE it lowers the work of this parting, which isn't the easiest. They span 0.13 eV, or 12% of the largest."}}, "structure": {"about": "The lowest form at the boundary, relaxed in r²SCAN, in Å, from the guest outwards. The boundary is normal to z.", "cell": [[5.408, 6.333, 0.0], [-5.408, 6.333, 0.0], [0.0, 0.0, 25.388]], "atoms": "Sb 0.00 0.00 0.00; Ru 0.00 -2.63 0.00; Ru -2.72 -0.06 0.00; Ru 2.72 -0.06 0.00; Ru -1.38 1.94 1.40; Ru 1.38 1.95 1.40; Ru -1.38 1.95 -1.40; Ru 1.38 1.95 -1.40; Ru -1.38 -1.77 1.99; Ru 1.38 -1.77 -1.99; Ru -1.38 -1.77 -1.99; Ru 0.00 0.25 -2.99; Ru 1.38 -1.77 1.99; Ru 0.00 0.25 2.99; Ru 0.00 3.72 0.00; Ru -2.70 -2.63 0.00; Ru 2.70 -2.63 0.00; Ru 2.70 0.25 -2.94; Ru 2.70 0.25 2.94; Ru -2.70 0.25 -2.94; Ru -2.70 0.25 2.94; Ru 0.00 2.82 3.47; Ru 0.00 2.82 -3.47; Ru 1.36 -4.48 -1.32; Ru -1.36 -4.49 -1.32; Ru 1.36 -4.49 1.32; Ru -1.36 -4.49 1.31; Ru 0.00 -3.50 3.46; Ru 0.00 -3.50 -3.46; Ru -1.35 -1.50 -4.56; Ru -1.35 -1.51 4.56; Ru 1.35 -1.51 4.56; Ru 1.35 -1.51 -4.56; Ru 1.36 4.60 -1.96; Ru 1.36 4.60 1.95; Ru -1.36 4.60 -1.96; Ru -1.35 4.60 1.96; Ru 2.72 2.83 3.46; Ru -2.72 2.84 3.46; Ru 2.72 2.84 -3.46; Ru -2.72 2.84 -3.46; Ru -1.36 1.09 5.06; Ru 1.35 1.09 5.06; Ru 1.35 1.09 -5.06; Ru -1.36 1.09 -5.06; Ru 4.06 -1.51 4.54; Ru -4.06 -1.50 -4.54; Ru -4.06 -1.50 4.54; Ru 4.06 -1.50 -4.55; Ru 0.00 6.30 0.00; Ru 4.06 1.08 -5.04; Ru 4.06 1.08 5.04; Ru -4.06 1.08 5.04; Ru -4.06 1.08 -5.04; Ru 0.00 -0.64 6.64; Ru 0.00 -0.64 -6.64; Ru 0.00 -6.08 -2.92; Ru 0.00 -6.08 2.93; Ru 0.00 3.10 6.09; Ru 0.00 3.10 -6.09; Ru 0.00 -3.24 6.09; Ru 0.00 -3.24 -6.09; Ru 2.71 -0.64 6.63; Ru -2.71 -0.64 6.63; Ru 2.71 -0.64 -6.63; Ru -2.71 -0.64 -6.63; Ru 2.70 3.09 -6.08; Ru -2.70 3.09 -6.08; Ru 2.70 3.09 6.09; Ru -2.70 3.09 6.08; Ru 1.35 1.38 7.69; Ru -1.35 1.38 7.69; Ru 1.35 1.38 -7.69; Ru -1.35 1.38 -7.69; Ru -1.35 -2.37 8.17; Ru 1.35 -2.37 8.17; Ru 1.35 -2.37 -8.17; Ru -1.35 -2.37 -8.17; Ru 0.00 5.69 6.62; Ru 0.00 5.69 -6.63; Ru 4.06 1.38 7.68; Ru 4.06 1.38 -7.68; Ru -4.06 1.38 7.68; Ru -4.06 1.38 -7.68; Ru 1.35 3.97 8.17; Ru -1.35 3.97 8.17; Ru 1.35 3.97 -8.17; Ru -1.35 3.97 -8.17; Ru 0.00 -0.38 -9.26; Ru 0.00 -0.38 9.26; Ru 2.70 -0.37 9.26; Ru -2.70 -0.38 9.26; Ru 2.70 -0.38 -9.26; Ru -2.71 -0.38 -9.26; Ru 0.00 2.21 9.78; Ru 0.00 2.21 -9.79; Ru 2.70 2.21 9.78; Ru -2.71 2.20 9.78; Ru 2.70 2.20 -9.78; Ru -2.71 2.20 -9.78; Ru 0.00 -4.13 9.78; Ru 0.00 -4.13 -9.78; Ru 0.00 5.96 9.26; Ru 0.00 5.96 -9.26; Ru 1.35 -2.13 10.74; Ru -1.35 -2.13 10.74; Ru 1.35 -2.13 -10.74; Ru -1.35 -2.13 -10.74; Ru 1.35 0.60 11.38; Ru -1.35 0.60 11.38; Ru 1.35 0.60 -11.39; Ru -1.35 0.60 -11.39; Ru 1.35 4.20 10.74; Ru -1.35 4.20 10.74; Ru 1.35 4.20 -10.74; Ru -1.35 4.20 -10.74; Ru 4.05 0.60 11.38; Ru 4.05 0.60 -11.39; Ru -4.06 0.60 11.38; Ru -4.06 0.60 -11.39; Ru 0.00 -1.25 12.69; Ru 0.00 2.49 12.69; Ru 2.70 -1.25 12.69; Ru -2.71 -1.25 12.69; Ru 2.70 2.49 12.69; Ru -2.71 2.49 12.69; Ru 0.00 -3.84 12.69; Ru 0.00 5.08 12.69"}, "run_times": ["relaxations with the learned potential PET-MAD, which propose the guest's sites, 3 runs (96 to 128 atoms): 169 to 224 s each on 16 vCPUs (AMD EPYC).", "r²SCAN relaxation, 13 runs (96 to 128 atoms): 79 to 625 s each on 8 vCPUs (AMD EPYC, Intel Xeon).", "r²SCAN single point, with a search for lower electronic states, in the DFT code, 2 runs (96 atoms): 659 to 747 s each on 8 vCPUs (AMD EPYC).", "PBEsol stresses of the perfect crystal, for its lattice, in the DFT code (2 atoms): 13 s on 16 vCPUs (AMD EPYC).", "PBEsol single point, with a search for lower electronic states, in the DFT code, 2 runs (96 atoms): 295 to 352 s each on 8 vCPUs (AMD EPYC).", "RPBE stresses of the perfect crystal, for its lattice, in the DFT code (2 atoms): 13 s on 16 vCPUs (AMD EPYC).", "RPBE single point, with a search for lower electronic states, in the DFT code, 2 runs (96 atoms): 255 to 373 s each on 8 vCPUs (AMD EPYC).", "r²SCAN single point, with a search for lower electronic states, in the DFT code, 9 runs (128 to 129 atoms): 493 to 1,771 s each on 16 vCPUs (AMD EPYC, AMD EPYC 9755, Intel Xeon).", "PBEsol single point, with a search for lower electronic states, in the DFT code, 3 runs (128 to 129 atoms): 500 to 744 s each on 16 vCPUs (AMD EPYC, Intel Xeon).", "PBEsol single point, with a search for lower electronic states, in the DFT code, 2 runs (128 atoms): 20 to 27 s each on one H200.", "RPBE single point, with a search for lower electronic states, in the DFT code, 3 runs (128 to 129 atoms): 607 to 933 s each on 16 vCPUs (AMD EPYC, Intel Xeon).", "RPBE single point, with a search for lower electronic states, in the DFT code, 2 runs (128 atoms): 20 to 31 s each on one H200.", "r²SCAN relaxation, 4 runs (128 to 129 atoms): 203 to 603 s each on 16 vCPUs (AMD EPYC, Intel Xeon).", "r²SCAN single point, with a search for lower electronic states, in the DFT code (128 atoms): 62 s on one H200."]}